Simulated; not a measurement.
{"reaction": "Rh(C2H4)2(acac) + H2 → RhH2(C2H4)2(acac)", "what": "Oxidative addition in the gas: the metal inserts into the H–H bond of H2.", "abbreviations": {"acac": "acetylacetonate, C5H7O2"}, "about": "One reaction of two uncharged molecules in the gas. The first is a precursor for atomic layer or chemical vapour deposition, a fragment of one or the product of its earlier exchanges, and the other a co-reactant, etchant, by-product or radical that it may meet. Such reactions run where doses overlap, and are only analogues of those on a surface. The reaction was listed by rule, so the same pair may react faster in another way, and its molecules may never have been made. Each is taken as a monomer, though some, such as BH3 and many of Al's, dimerise. Formulas show which atoms are joined, and no multiple bonds.", "method": {"program": "PySCF 2.15.1, in Gaussian basis sets with density fitting. Elements beyond Kr have scalar-relativistic core potentials, and lighter ones no relativity.", "search": "The learned potential OrbMol-v2 searched each molecule's shapes, conformers and spins. It sought the path from random guesses with the bonds half made, and by drawing the free molecules together, and followed each saddle down on both sides. Isomers of one complex are taken to interconvert freely.", "structures": "The lowest few forms of each molecule and the lowest path's saddles were relaxed in ωB97X-D3(BJ), in def2-TZVP with def2-SVP on C and H. So were that path's intermediates, and the reactants' complex and the deepest one where the potential binds them by over 34 kJ/mol, in one whole spin. That functional also gave the harmonic vibrations (by finite differences), the dipoles, the Mayer bond orders and the Hirshfeld charges, whose free atoms are spherical, spin-restricted Hartree–Fock ones.", "energies": "Single points on those structures in def2-TZVPD, with no counterpoise correction. ωB97M-V is the main method, and each molecule has the spin that is lowest in it. Open shells are unrestricted, and so is a singlet saddle, pair's complex or molecule with a partly filled d shell, where ωB97X-D3(BJ) finds that lower. Those states were tested for stability only in that functional, from which the others start. The d⁰ molecules of Cr, Ru and Os were tested too, unless a doubt says otherwise, but are taken as open shells only where all four functionals prefer that by 8 kJ/mol or more, since exact exchange favours it. Other singlet molecules are restricted and untested. r²SCAN has no exact exchange, and usually puts barriers too low. Spin–orbit coupling is left out, but for the levels of free O, OH and halogen atoms, which are from separate first-order PBE0 runs in our DFT code.", "thermal_terms": "Ideal gases at 1 bar, of rigid rotors with unscaled harmonic vibrations, each in one conformer. The entropy of modes under about 100 cm⁻¹ is damped by Grimme's formula. All the methods share these terms.", "rates": "Transition-state theory from the free reactants over each saddle, with Eckart's tunnelling. That is in series with their meeting, as hard spheres 5 Å across, and with the products' parting, by detailed balance with such a meeting (or for a single product, with its falling apart at kT/h). They're forward rates, in the limit of high pressure, with any complex in a steady state. An error of 10 kJ/mol changes one eightfold at 300 °C. The shared entropies' error can be tenfold too, and isn't in the spread."}, "known_errors": ["Against measurements on small molecules, ωB97M-V missed three of our five marks. Its reaction enthalpies are off by 7 kJ/mol on average (8%) in 27 cases with no transition metal, which passed, and by 20 (24%) in 14 with one, which missed. Its 16 rates of abstraction are off threefold on average, which passed. Its 12 other rates are off twentyfold, and their changes between like cases by 106%, which missed. The worst are its only two of transition metals: Ti(NMe2)4 with NH3 is ten million times too slow, for no known reason, and Fe(CO)4 with H2, which changes spin, 20,000 times too fast. Its 20 activation energies are off by 7 kJ/mol (42%), which missed. In that order CCSD(T), which lacks that Ti case, is off by 6%, 16%, elevenfold, eightfold and 21%. Four more cases have no calculated rate. Nearly all the rates are of silanes and germanes, and none is of Mo, W, Ru, Rh or Ir, nor of an exchange between centres, a silylation, an addition to an oxo or a transfer of O.", "In 47 random cases with a rate, most of them small, a separate search from other random starts gave one over ten times higher in 1 (2%), by 300,000 times, and over ten times lower in 2.", "DFT refines only the potential's lowest saddle for a stage, unless that fails. "], "molecules": {"Rh(C2H4)2(acac)": {"spin": "singlet", "charges_e": ["Rh +0.36"], "dipole_D": 1.29, "symmetry_number": 2}, "H2": {"spin": "singlet", "reacting_bonds": ["H–H 0.76 Å, order 1.00"], "dipole_D": 0.0, "symmetry_number": 2}, "RhH2(C2H4)2(acac)": {"spin": "singlet", "reacting_bonds": ["Rh–H 1.53 Å, order 0.87"], "charges_e": ["Rh +0.38"], "dipole_D": 0.59, "symmetry_number": 2}}, "the_parted_bond_in_the_product": "H–H 2.07 Å, order 0.00", "reaction_enthalpy_at_298_K_kJ_mol": {"ωB97M-V": 28.3, "PW6B95-D3(BJ)": 43.7, "PBE0-D3(BJ)": 32.6, "r²SCAN-D4": 20.6, "range": "23.1 kJ/mol, 74% of their mean size", "signs": "agree"}, "of_which_zero_point_kJ_mol": 19.8, "reaction_entropy_at_298_K_J_mol_K": -110.2, "ωB97M-V_reaction_free_energy_at_1_bar_kJ_mol": {"100 °C": 69.6, "200 °C": 81.1, "300 °C": 92.8, "400 °C": 104.6}, "paths": [{"whole_spin": "singlet", "tries": 200, "path": "The lowest found. A lower one may exist.", "stages": [{"saddle_between": "the reactants' complex and the product, by descents on the potential, whose saddle is like this one", "imaginary_mode_cm-1": "704i", "enthalpy_over_the_free_reactants_at_298_K_kJ_mol": {"ωB97M-V": 71.0, "PW6B95-D3(BJ)": 84.9, "PBE0-D3(BJ)": 71.6, "r²SCAN-D4": 62.9, "range": "22.0 kJ/mol, 30% of their mean size", "signs": "agree"}, "of_which_zero_point_kJ_mol": 10.9, "entropy_at_298_K_J_mol_K": -106.2, "parting": ["H–H 1.08 Å, order 0.41"], "forming": ["Rh–H 1.60 Å, order 0.56", "Rh–H 1.63 Å, order 0.51"], "charge_on_the_first_reactants_atoms_e": 0.04, "structure_Å": "Rh 0.00 0.00 0.00; C -0.02 -2.19 0.15; H 1.04 -2.47 0.15; H -0.62 -2.63 -0.65; C -0.61 -1.69 1.31; H -1.69 -1.73 1.44; H -0.02 -1.57 2.22; C -1.45 0.92 -1.33; H -1.14 0.81 -2.37; H -1.56 1.95 -0.97; C -2.06 -0.12 -0.65; H -2.24 -1.08 -1.14; H -2.66 0.09 0.24; C -0.74 2.78 3.39; H -1.72 2.40 3.68; H -0.14 2.99 4.29; H -0.90 3.71 2.83; C -0.07 1.77 2.46; O -0.75 1.44 1.46; C 1.23 1.31 2.80; H 1.66 1.71 3.72; C 2.04 0.44 2.07; C 3.43 0.13 2.60; H 4.17 0.44 1.85; H 3.53 -0.96 2.73; H 3.64 0.63 3.55; O 1.77 -0.17 0.98; H 0.85 -0.15 -1.35; H 0.84 0.89 -1.07"}]}], "rates": {"°C": [100, 200, 300, 400], "log10_rate_constant_cm3_per_molecule_and_s": {"ωB97M-V": [-21.8, -19.6, -18.2, -17.1], "PW6B95-D3(BJ)": [-23.7, -21.1, -19.4, -18.2], "PBE0-D3(BJ)": [-21.9, -19.7, -18.2, -17.2], "r²SCAN-D4": [-20.6, -18.7, -17.4, -16.5], "range": [3.1, 2.4, 2.0, 1.7]}, "ωB97M-V_log10_chance_per_collision": [-13.0, -10.8, -9.4, -8.5], "ωB97M-V_limited_at_300_°C_by": "a saddle", "ωB97M-V_tunnelling_factor_at_the_highest_saddle": [1.4, 1.2, 1.2, 1.1]}, "doubts": ["A single product has to lose its energy in collisions, so at a reactor's low pressure the rate can be far lower, or the product may fall apart in another way."], "run_times": ["search over shapes, conformers and spins, with the learned potential OrbMol-v2, 2 runs (27 to 29 atoms): 146 to 208 s each on 16 vCPUs (AMD EPYC).", "ωB97X-D3(BJ) relaxations and vibrations, and single points in four functionals, in PySCF, 2 runs (27 to 29 atoms): 2,553 to 4,740 s each on 16 vCPUs (AMD EPYC, Intel Xeon).", "search over shapes, conformers and spins, with the learned potential OrbMol-v2 (2 atoms): 12 s on 4 vCPUs (Intel Xeon).", "ωB97X-D3(BJ) relaxations and vibrations, and single points in four functionals, in PySCF (2 atoms): 8 s on 4 vCPUs (AMD EPYC).", "search for a reaction's path, with the learned potential OrbMol-v2, 2 runs (29 atoms): 1,236 to 2,011 s each on 16 vCPUs (AMD EPYC).", "ωB97X-D3(BJ) saddle search and vibrations, and single points in four functionals, in PySCF (29 atoms): 2,604 s on 16 vCPUs (AMD EPYC)."]}